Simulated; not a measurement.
{"material": "amorphous Si₄₇La₃₆Sr₉Ti₈ oxide", "family": "silicate, aluminate and oxynitride glasses", "design": {"Al": 0, "Mg": 0, "Sr": 9, "La": 36, "Y": 0, "Sc": 0, "Ta": 0, "Ti": 8, "nitrogen": 0}, "nominal_atomic_percent": {"Si": 17.22, "La": 13.19, "Sr": 3.3, "Ti": 2.93, "O": 63.37}, "method": "One small cell of this glass, which a learned potential quenched from the melt. r²SCAN in the DFT code relaxed the atoms without spin, in a cell whose volume the potential had set, and HSE06 was run on the result. A gap lies between a cell's highest filled and lowest empty levels at Γ, so tail and defect states count. The formation energy is from the elements' crystals and O₂ and N₂ molecules, with no correction. The quench is many orders of magnitude faster than any real melt's, and the glass has no hydrogen or pores, so a deposited film may be denser or lighter. This composition may crystallise or unmix when it is really melted.", "check_against_measurements": "None of these values has been checked against measurements.", "atoms_in_the_cell": {"La": 10, "O": 50, "Si": 13, "Sr": 3, "Ti": 3}, "shows_crystalline_order": false, "formation_energy_ev_per_atom": -3.324, "r2scan_gap_ev": 3.915, "hse06_gap_ev": 5.328, "relaxation": {"converged": true, "steps": 8, "energy_change_ev": -0.154, "largest_force_left_ev_per_angstrom": 0.018}, "structure_from_the_learned_potential": {"cubic_cell_side_angstrom": 10.505, "positions_angstrom": {"La": [[7.616, 9.162, 0.42], [8.928, 8.655, 7.525], [7.276, 2.533, 5.329], [6.993, 5.954, 3.058], [1.041, 3.081, 4.302], [10.106, 9.124, 3.831], [3.965, 2.326, 7.386], [5.388, 2.678, 0.539], [5.591, 9.423, 5.015], [6.478, 5.976, 6.954]], "O": [[0.786, 0.616, 5.239], [3.094, 5.664, 0.075], [8.396, 3.01, 0.4], [5.242, 3.754, 5.946], [7.144, 7.471, 9.203], [10.334, 5.406, 10.251], [9.027, 6.402, 6.808], [7.482, 4.941, 8.935], [0.881, 1.678, 9.741], [5.024, 6.023, 4.686], [5.676, 5.573, 0.177], [5.772, 0.645, 6.742], [1.994, 9.161, 3.927], [7.591, 2.202, 7.708], [5.394, 1.37, 9.105], [8.358, 2.254, 2.919], [6.662, 0.841, 1.25], [3.571, 7.406, 2.029], [8.544, 10.149, 2.481], [9.229, 4.665, 2.391], [3.228, 1.976, 0.64], [0.271, 5.258, 5.023], [7.345, 10.159, 8.735], [5.618, 3.871, 3.301], [9.889, 9.028, 9.715], [0.255, 2.667, 1.862], [4.127, 9.914, 2.676], [3.498, 8.488, 6.243], [6.047, 8.169, 2.741], [8.982, 7.078, 4.177], [7.965, 4.902, 5.057], [6.55, 0.774, 3.912], [3.478, 0.398, 5.058], [0.66, 8.576, 6.185], [1.641, 2.561, 7.387], [5.15, 8.874, 0.374], [1.345, 6.09, 2.065], [4.562, 6.453, 8.405], [8.789, 10.382, 5.637], [7.988, 6.44, 0.888], [9.616, 2.484, 5.702], [1.765, 7.906, 0.087], [2.334, 0.102, 7.862], [1.002, 10.194, 1.112], [4.37, 3.897, 9.117], [2.14, 1.262, 2.957], [3.08, 4.206, 4.466], [10.063, 8.018, 1.543], [10.229, 0.718, 7.666], [6.661, 8.172, 6.539]], "Si": [[2.888, 10.497, 3.58], [7.155, 6.064, 10.022], [9.183, 3.138, 1.766], [9.305, 5.886, 5.288], [6.649, 0.971, 8.121], [9.93, 0.94, 6.062], [4.718, 8.592, 1.88], [2.422, 6.75, 1.043], [0.447, 8.847, 0.405], [7.492, 0.858, 2.621], [4.685, 4.421, 4.527], [1.19, 1.241, 8.233], [4.368, 5.426, 9.61]], "Sr": [[4.805, 8.895, 8.481], [9.436, 3.524, 8.796], [2.406, 6.673, 4.569]], "Ti": [[1.581, 1.49, 1.022], [2.119, 9.633, 6.119], [10.018, 6.032, 1.275]]}}, "structure_relaxed_by_dft": {"cubic_cell_side_angstrom": 10.505, "positions_angstrom": {"La": [[7.681, 9.17, 0.412], [8.95, 8.661, 7.493], [7.246, 2.517, 5.314], [6.91, 5.936, 3.029], [1.0, 3.057, 4.293], [10.143, 9.116, 3.791], [3.947, 2.341, 7.424], [5.397, 2.64, 0.565], [5.579, 9.437, 5.033], [6.496, 5.954, 6.967]], "O": [[0.755, 0.635, 5.182], [3.13, 5.628, 0.161], [8.323, 3.033, 0.417], [5.23, 3.733, 5.956], [7.13, 7.491, 9.219], [10.356, 5.388, 10.383], [9.003, 6.42, 6.753], [7.53, 4.982, 8.949], [0.839, 1.628, 9.713], [4.989, 6.012, 4.705], [5.72, 5.579, 0.219], [5.796, 0.666, 6.74], [2.03, 9.182, 3.938], [7.599, 2.232, 7.705], [5.416, 1.372, 9.11], [8.341, 2.257, 2.914], [6.676, 0.816, 1.247], [3.608, 7.435, 2.044], [8.561, 10.16, 2.485], [9.218, 4.642, 2.419], [3.189, 1.939, 0.596], [0.231, 5.225, 5.015], [7.373, 10.176, 8.726], [5.558, 3.88, 3.297], [9.977, 9.022, 9.645], [0.222, 2.651, 1.809], [4.144, 9.958, 2.665], [3.506, 8.511, 6.242], [6.043, 8.196, 2.788], [8.977, 7.051, 4.111], [7.917, 4.898, 5.035], [6.542, 0.779, 3.908], [3.466, 0.433, 5.049], [0.667, 8.563, 6.107], [1.61, 2.574, 7.38], [5.193, 8.881, 0.392], [1.362, 6.148, 2.135], [4.563, 6.438, 8.452], [8.768, 10.372, 5.612], [8.02, 6.466, 0.898], [9.586, 2.482, 5.686], [1.801, 7.866, 0.091], [2.312, 0.121, 7.808], [1.052, 10.163, 1.076], [4.411, 3.894, 9.17], [2.128, 1.264, 2.914], [3.05, 4.184, 4.519], [10.081, 8.043, 1.497], [10.212, 0.693, 7.611], [6.64, 8.173, 6.546]], "Si": [[2.899, 0.024, 3.568], [7.183, 6.088, 10.041], [9.156, 3.14, 1.753], [9.269, 5.87, 5.243], [6.668, 0.99, 8.12], [9.91, 0.937, 6.018], [4.743, 8.628, 1.892], [2.452, 6.752, 1.096], [0.492, 8.822, 0.362], [7.498, 0.852, 2.624], [4.651, 4.411, 4.552], [1.154, 1.238, 8.186], [4.395, 5.425, 9.669]], "Sr": [[4.829, 8.857, 8.518], [9.447, 3.538, 8.83], [2.381, 6.66, 4.659]], "Ti": [[1.554, 1.472, 0.979], [2.13, 9.63, 6.081], [10.02, 6.039, 1.372]]}}, "run_times": ["a learned potential's quench at 7 K/ps in LAMMPS, 4 melts to a run, 4 runs (398 to 401 atoms): 3,347 to 3,734 s each on 4 vCPUs (AMD EPYC).", "a learned potential's quench of 6 small cells in LAMMPS (79 atoms): 203 s on 4 vCPUs (AMD EPYC).", "r²SCAN relaxation, 6 runs (77 to 82 atoms): 33 to 151 s each on 16 vCPUs (AMD EPYC, Intel Xeon).", "r²SCAN single point, 6 runs (77 to 82 atoms): 8 to 11 s each on 16 vCPUs (AMD EPYC, Intel Xeon).", "HSE06 single point, 6 runs (77 to 82 atoms): 24 to 38 s each on 16 vCPUs (AMD EPYC, Intel Xeon)."]}